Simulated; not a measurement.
{"series": "Pairs of an interstitial O with a defect on a site of Ga in β-Ga2O3, at the charge +1", "what_changes": "the partner", "about": "These values are gathered from the members' own records, and the series may have further members that aren't given here. A pair of members is compared in the methods that have both. The methods disagree on it if two put it in opposite orders, each by more than any stated margin, and it's otherwise too close to tell if one is within that margin. Signs are counted likewise. A percentage is null where the mean size is within the margin. Agreement between methods doesn't show that they're right.", "quantities": [{"quantity": "the relaxation volume with the Fermi level tied to the conduction band's edge, in Å³", "methods_and_checks": ["Plane-wave PAW DFT, from supercells' stresses, with each method on its own lattice. Against measurements, and as a share of their mean size, HSE06 missed the volumes of 12 dopants in Si, Ge, GaAs and diamond by 20% on average, the pressure shifts of 16 levels in Si, Ge, GaAs and InP by 19%, and the traceless dipoles of 6 defects in Si and diamond by 26%, with every clear sign right. Most of those levels' shifts are largely the band's own. No other host was checked, and so no oxide or nitride."], "members": [{"member": "Al on a site of Ga", "HSE06": 13.4, "DD-r²SCAN": 13.2, "r²SCAN": 12.9}, {"member": "Ge on a site of Ga", "HSE06": 14.5, "DD-r²SCAN": 14.0, "r²SCAN": 14.4}, {"member": "Hf on a site of Ga", "HSE06": 22.2, "DD-r²SCAN": 21.8, "r²SCAN": 21.6}, {"member": "In on a site of Ga", "note": "In the search this pair lay above its separated parts at every Fermi level, so it isn't bound, and would last only while they can't move.", "HSE06": 24.0, "DD-r²SCAN": 23.4, "r²SCAN": 23.2}, {"member": "Si on a site of Ga", "HSE06": 14.3, "DD-r²SCAN": 13.8, "r²SCAN": 14.0}, {"member": "Ti on a site of Ga", "HSE06": 15.2, "DD-r²SCAN": 15.1, "r²SCAN": 15.1}, {"member": "Zr on a site of Ga", "HSE06": 22.6, "DD-r²SCAN": 22.4, "r²SCAN": 22.3}], "agreement": {"margin": 0.7, "all methods": {"on_each_member's_sign": {"agree": 7, "disagree": 0}, "on_each_pair's_order": {"agree": 17, "disagree": 0, "too_close_to_tell": 4}}, "DD-r²SCAN against HSE06": {"on_each_member's_sign": {"agree": 7, "disagree": 0}, "on_each_pair's_order": {"agree": 17, "disagree": 0, "too_close_to_tell": 4}, "mean_difference": -0.357, "mean_absolute_difference_as_percent_of_the_mean_size": 2.0, "mean_absolute_difference_in_changes_between_members_as_percent_of_their_mean_size": 4.3}, "r²SCAN against HSE06": {"on_each_member's_sign": {"agree": 7, "disagree": 0}, "on_each_pair's_order": {"agree": 18, "disagree": 0, "too_close_to_tell": 3}, "mean_difference": -0.386, "mean_absolute_difference_as_percent_of_the_mean_size": 2.1, "mean_absolute_difference_in_changes_between_members_as_percent_of_their_mean_size": 5.9}}}]}